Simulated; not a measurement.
{"material": "P-3m1 Li₂CeN₂(0001) on R-3m B₆As(0001)", "family": "junctions of semiconductors and insulators", "design": {"substrate": "B6As", "film": "Li2CeN2", "fit": 1}, "method": "One abrupt interface between two stoichiometric slabs in vacuum, at 0 K, with the film strained to the substrate. Indices are on the axes of each space group's standard setting. Each crystal was relaxed beforehand in r²SCAN+rVV10 in VASP. The learned potential PET-MAD ranked its faces and endings, and with D3 chose the arrangement, and but for magnetic metals and some other magnets set the film's thinning and inner displacements and each slab's far face, which DFT holds as they are. r²SCAN+rVV10 in our DFT code (PAW, 480 eV, dipole correction) relaxed up to 6 Å on each side of the interface, and the same atoms of each slab alone, for up to three pairs of endings. The values are those of the pair with the highest work of separation less the cost of its two cuts, which is the potential's less what the bare slabs gain in DFT. Band edges are those of the unstrained bulk crystals in HSE06, plus any spin–orbit shift from r²SCAN in VASP, lined up by the atoms' potentials in each slab's middle, and followed to the interface along any field there.", "check_against_measurements": {"summary": "The valence offsets were compared with published measurements on 103 pairs, whatever face was measured, and the conduction offsets on 40, many of them derived from measured gaps. They were 0.91 and 0.93 eV off (root mean square). Half of the valence offsets were within 0.38 eV, but 19 missed by over 1 eV, and the worst by 3.9 eV. Sorted afterwards, those with a face that is said to be made neutral by a partly filled plane, or with a warning of a field, did no better than predicting no change, and those with a gap of over 6 eV were about 1.2 eV off. The work and the dipole are unchecked. About a fifth of the library was added after this comparison: most of its magnets, ordered alloys and semimetals, every crystal of over 24 atoms, and those with Pr, Nd or a noble gas.", "properties": {"valence offset": {"bar": "missed, with a mean error in a change of 0.92 eV, against a bar of 0.35 and 1.76 for predicting no change", "least_change_taken_as_resolved": "0.95 eV"}, "conduction offset": {"bar": "missed, with a mean error in a change of 0.70 eV, against a bar of 0.35 and 1.42 for predicting no change", "least_change_taken_as_resolved": "0.95 eV"}}}, "warnings": ["Nothing tests how far the two crystals would react in time, or whether this interface could be grown. Other faces, endings or oxygen contents can give very different values."], "substrate": {"formula": "B6As", "space_group": "R-3m", "lattice_lengths_A": [6.13, 6.13, 11.879], "face": "(0001)", "cells_in_the_ending": 1, "outer_planes_before_relaxing": "B₃, As at 0.6 Å, B₃ at 1.1 Å, B₃ at 1.7 Å", "on_the_relaxed_bare_face": "each element's outermost atom lies at a depth of 0.0 Å for B and 0.1 Å for As", "hse06_gap_eV": 3.39, "r2scan_rvv10_gap_without_spin_orbit_coupling_eV": 2.84, "spin_orbit_coupling_included": true, "bare_ionisation_energy_eV": 6.98, "bare_electron_affinity_eV": 3.59}, "film": {"formula": "Li2CeN2", "space_group": "P-3m1", "lattice_lengths_A": [3.569, 3.569, 5.428], "face": "(0001)", "cells_in_the_ending": 1, "outer_planes_before_relaxing": "Li, N at 0.9 Å, Ce at 2.1 Å", "on_the_relaxed_bare_face": "each element's outermost atom lies at a depth of 0.0 Å for Li, 0.9 Å for N and 2.1 Å for Ce", "note": "The lattice lengths are the unstrained crystal's, and the bare levels the strained film's.", "hse06_gap_eV": 2.68, "r2scan_rvv10_gap_without_spin_orbit_coupling_eV": 1.44, "spin_orbit_coupling_included": true, "bare_ionisation_energy_eV": 3.24, "bare_electron_affinity_eV": 0.57}, "fit": "3 cells of Li₂CeN₂(0001) on 1 of B₆As(0001), with [01-10] along [11-20], in 32.5 Å² and 145 atoms; the film is strained by −0.8% and −0.8% in the plane and +0.6% along its normal", "values": {"valence_offset_eV": 1.78, "conduction_offset_eV": 1.07, "work_of_separation_J_per_m2": 0.74, "shortest_distance_across_A": 2.43, "interface_dipole_eV": -1.95, "alignment": "staggered (type II), with the lower conduction edge in B₆As and the higher valence edge in Li₂CeN₂"}, "standard_errors": {}, "definitions": {"valence_offset_eV": "The film's valence edge less the substrate's.", "conduction_offset_eV": "The film's conduction edge less the substrate's.", "work_of_separation_J_per_m2": "The energy to part the interface into two relaxed slabs, with the film still strained.", "shortest_distance_across_A": "The shortest distance between an atom of the substrate and one of the film.", "interface_dipole_eV": "How far joining raises the film's levels against the substrate's, from where a common vacuum level puts them."}, "search": ["the learned potential PET-MAD, with D3's dispersion, relaxed 32 placings, and has a work of separation of 1.39 J/m² for this one", "B₆As ends, before relaxing and in one cell of its face, in B₃, As at 0.6 Å, B₃ at 1.1 Å, B₃ at 1.7 Å", "Li₂CeN₂ ends, before relaxing and in one cell of its face, in Li, N at 0.9 Å, Ce at 2.1 Å"], "other_endings": [], "bonding": "shortest distance across 2.43 Å (Li–B, the film's atom first); contacts within 1.17 times their covalent radii and 0.7 Å of both atoms' shortest: Li–B 9.2 per nm² at 2.43–2.44 Å, Li–As 9.2 per nm² at 2.69 Å", "structure": {"cell_A": [[6.13, 0.0, 0.0], [-3.065, 5.309, 0.0], [0.0, 0.0, 60.48]], "symbols": "B B B As B B B B B B As B B B B B B As B B B B B B As B B B B B B As B B B B B B As B B B B B B As B B B B B B As B B B B B B As B B B B B B As B B B Li N Ce N Li Li N Ce N Li Li N Ce N Li Li N Ce N Li Li N Ce N Li Li N Ce N Li Li N Ce N Li Li N Ce N Li Li N Ce N Li Li N Ce N Li Li N Ce N Li Li N Ce N Li Li N Ce N Li Li N Ce N Li Li N Ce N Li", "substrate_atoms": 70, "positions_from_the_learned_potential_A": [[-0.0, 0.93, 7.14], [2.26, 4.85, 7.14], [-2.26, 4.85, 7.14], [3.06, 1.77, 7.18], [3.07, 3.6, 8.03], [1.48, 0.86, 8.03], [4.65, 0.85, 8.04], [-0.0, 1.64, 8.69], [1.65, 4.49, 8.69], [-1.65, 4.49, 8.68], [0.0, 3.54, 9.18], [3.07, 4.2, 9.74], [0.96, 0.55, 9.75], [5.17, 0.55, 9.75], [3.06, 2.87, 10.9], [2.11, 1.22, 10.9], [4.02, 1.22, 10.9], [0.0, 3.54, 11.56], [3.06, 0.17, 11.97], [4.45, 2.57, 11.97], [1.68, 2.57, 11.97], [3.06, 3.37, 12.64], [1.68, 0.97, 12.64], [4.45, 0.97, 12.64], [0.0, 0.0, 13.09], [3.06, 0.67, 13.71], [4.01, 2.32, 13.71], [2.12, 2.32, 13.71], [0.0, 4.64, 14.86], [-0.95, 2.99, 14.86], [0.95, 2.99, 14.86], [0.0, 0.0, 15.48], [0.0, 1.94, 15.93], [1.38, 4.34, 15.93], [-1.38, 4.34, 15.93], [0.0, 5.14, 16.6], [-1.38, 2.74, 16.6], [1.38, 2.74, 16.6], [3.06, 1.77, 17.05], [0.0, 2.44, 17.67], [0.95, 4.09, 17.67], [-0.95, 4.09, 17.67], [0.0, 1.1, 18.82], [2.12, 4.76, 18.82], [-2.12, 4.76, 18.82], [3.06, 1.77, 19.44], [3.06, 3.71, 19.89], [1.38, 0.8, 19.89], [4.75, 0.8, 19.89], [0.0, 1.6, 20.56], [1.68, 4.51, 20.56], [-1.68, 4.51, 20.56], [-0.0, 3.54, 20.96], [3.06, 4.21, 21.63], [0.95, 0.55, 21.63], [5.18, 0.55, 21.63], [3.05, 2.86, 22.77], [2.13, 1.22, 22.77], [4.01, 1.23, 22.77], [-0.0, 3.54, 23.34], [3.08, 0.14, 23.84], [4.46, 2.6, 23.84], [1.64, 2.57, 23.84], [3.04, 3.43, 24.49], [1.64, 0.92, 24.49], [4.51, 0.96, 24.49], [6.13, 0.0, 25.16], [3.09, 0.83, 25.43], [3.87, 2.27, 25.43], [2.23, 2.22, 25.43], [4.08, 3.55, 53.34], [5.1, 1.78, 52.47], [-0.01, 3.55, 51.21], [4.08, 3.55, 49.98], [5.1, 1.78, 49.07], [4.08, 3.55, 47.98], [5.1, 1.78, 47.07], [-0.01, 3.55, 45.82], [4.08, 3.55, 44.58], [5.1, 1.78, 43.67], [4.08, 3.55, 42.52], [5.1, 1.78, 41.61], [-0.01, 3.55, 40.36], [4.08, 3.55, 39.12], [5.1, 1.78, 38.21], [4.08, 3.55, 37.06], [5.1, 1.78, 36.15], [-0.01, 3.55, 34.9], [4.08, 3.55, 33.66], [5.1, 1.78, 32.75], [4.09, 3.49, 31.64], [5.08, 1.8, 30.76], [-0.0, 3.55, 29.44], [-2.08, 3.61, 28.38], [5.28, 1.46, 27.22], [4.08, 0.01, 53.34], [2.03, 3.55, 52.47], [-0.01, 0.01, 51.21], [4.08, 0.01, 49.98], [2.03, 3.55, 49.07], [4.08, 0.01, 47.98], [2.03, 3.55, 47.07], [6.12, 0.01, 45.82], [4.08, 0.01, 44.58], [2.03, 3.55, 43.67], [4.08, 0.01, 42.52], [2.03, 3.55, 41.61], [6.12, 0.01, 40.36], [4.08, 0.01, 39.12], [2.03, 3.55, 38.21], [4.08, 0.01, 37.06], [2.03, 3.55, 36.15], [6.12, 0.01, 34.9], [4.08, 0.01, 33.66], [2.03, 3.55, 32.75], [4.02, 0.02, 31.64], [2.03, 3.51, 30.76], [6.13, 0.01, 29.64], [1.09, 5.3, 28.38], [2.24, 3.86, 27.22], [1.01, 1.78, 53.34], [2.03, 0.01, 52.47], [3.06, 1.78, 51.21], [1.01, 1.78, 49.98], [2.03, 0.01, 49.07], [1.01, 1.78, 47.98], [2.03, 0.01, 47.07], [3.05, 1.78, 45.82], [1.01, 1.78, 44.58], [2.03, 0.01, 43.67], [1.01, 1.78, 42.52], [2.03, 0.01, 41.61], [3.05, 1.78, 40.36], [1.01, 1.78, 39.12], [2.03, 0.01, 38.21], [1.01, 1.78, 37.06], [2.03, 0.01, 36.15], [3.05, 1.78, 34.9], [1.01, 1.78, 33.66], [2.03, 0.01, 32.75], [1.05, 1.82, 31.64], [2.06, 0.02, 30.76], [3.06, 1.78, 29.4], [0.96, 1.72, 28.38], [1.66, 0.02, 27.22]], "relaxed_positions_A": [[-0.0, 0.93, 7.14], [2.26, 4.85, 7.14], [-2.26, 4.85, 7.14], [3.06, 1.77, 7.18], [3.07, 3.6, 8.03], [1.48, 0.86, 8.03], [4.65, 0.85, 8.04], [-0.0, 1.64, 8.69], [1.65, 4.49, 8.69], [-1.65, 4.49, 8.68], [0.0, 3.54, 9.18], [3.07, 4.2, 9.74], [0.96, 0.55, 9.75], [5.17, 0.55, 9.75], [3.06, 2.87, 10.9], [2.11, 1.22, 10.9], [4.02, 1.22, 10.9], [0.0, 3.54, 11.56], [3.06, 0.17, 11.97], [4.45, 2.57, 11.97], [1.68, 2.57, 11.97], [3.06, 3.37, 12.64], [1.68, 0.97, 12.64], [4.45, 0.97, 12.64], [0.0, 0.0, 13.09], [3.06, 0.67, 13.71], [4.01, 2.32, 13.71], [2.12, 2.32, 13.71], [0.0, 4.64, 14.86], [-0.95, 2.99, 14.86], [0.95, 2.99, 14.86], [0.0, 0.0, 15.48], [0.0, 1.94, 15.93], [1.38, 4.34, 15.93], [-1.38, 4.34, 15.93], [0.0, 5.14, 16.6], [-1.38, 2.74, 16.6], [1.38, 2.74, 16.6], [3.06, 1.77, 17.05], [0.0, 2.44, 17.67], [0.95, 4.09, 17.67], [-0.95, 4.09, 17.67], [0.0, 1.1, 18.82], [2.12, 4.76, 18.82], [-2.12, 4.76, 18.82], [3.06, 1.77, 19.44], [3.06, 3.71, 19.89], [1.38, 0.8, 19.89], [4.75, 0.8, 19.89], [0.0, 1.6, 20.56], [1.68, 4.51, 20.56], [-1.68, 4.51, 20.56], [0.0, 3.54, 20.99], [3.06, 4.21, 21.63], [0.95, 0.54, 21.63], [5.18, 0.55, 21.63], [3.05, 2.86, 22.78], [2.13, 1.21, 22.78], [4.02, 1.23, 22.78], [-0.0, 3.54, 23.37], [3.09, 0.15, 23.85], [4.46, 2.61, 23.85], [1.64, 2.56, 23.85], [3.03, 3.43, 24.49], [1.64, 0.91, 24.5], [4.52, 0.97, 24.49], [6.13, 0.0, 25.18], [3.1, 0.83, 25.46], [3.86, 2.27, 25.46], [2.24, 2.21, 25.46], [4.08, 3.54, 53.39], [5.1, 1.77, 52.52], [-0.0, 3.55, 51.26], [4.08, 3.54, 50.03], [5.1, 1.77, 49.11], [4.08, 3.54, 48.02], [5.1, 1.78, 47.12], [-0.01, 3.54, 45.87], [4.08, 3.54, 44.62], [5.1, 1.78, 43.71], [4.08, 3.54, 42.56], [5.1, 1.78, 41.66], [-0.01, 3.54, 40.41], [4.08, 3.54, 39.16], [5.1, 1.78, 38.25], [4.08, 3.54, 37.1], [5.1, 1.78, 36.2], [-0.01, 3.54, 34.95], [4.08, 3.54, 33.7], [5.1, 1.78, 32.79], [4.11, 3.5, 31.65], [5.09, 1.79, 30.75], [-0.01, 3.54, 29.41], [-2.08, 3.6, 28.29], [5.27, 1.47, 27.27], [4.08, 0.0, 53.39], [2.03, 3.54, 52.52], [-0.0, 0.01, 51.26], [4.08, 0.0, 50.03], [2.03, 3.54, 49.11], [4.08, 0.0, 48.02], [2.03, 3.54, 47.12], [6.12, 0.01, 45.87], [4.08, 0.01, 44.62], [2.04, 3.54, 43.71], [4.08, 0.0, 42.56], [2.03, 3.54, 41.66], [6.12, 0.01, 40.41], [4.08, 0.01, 39.16], [2.04, 3.54, 38.25], [4.08, 0.0, 37.1], [2.03, 3.54, 36.2], [6.12, 0.01, 34.95], [4.08, 0.01, 33.7], [2.04, 3.54, 32.79], [4.02, 0.0, 31.65], [2.03, 3.53, 30.75], [6.12, 0.01, 29.63], [1.07, 5.31, 28.28], [2.21, 3.84, 27.27], [1.01, 1.77, 53.39], [2.03, 0.0, 52.52], [3.06, 1.78, 51.26], [1.02, 1.77, 50.03], [2.03, 0.0, 49.11], [1.01, 1.77, 48.02], [2.03, 0.01, 47.12], [3.06, 1.77, 45.87], [1.01, 1.78, 44.62], [2.04, 0.01, 43.71], [1.01, 1.77, 42.56], [2.03, 0.01, 41.66], [3.06, 1.77, 40.41], [1.01, 1.78, 39.16], [2.04, 0.01, 38.25], [1.01, 1.77, 37.1], [2.03, 0.01, 36.2], [3.06, 1.77, 34.95], [1.01, 1.78, 33.7], [2.04, 0.01, 32.79], [1.04, 1.83, 31.65], [2.06, 0.01, 30.75], [3.06, 1.78, 29.43], [0.98, 1.73, 28.28], [1.69, 0.01, 27.27]], "largest_force_eV_per_A": 0.036}, "run_times": ["structure search with the learned potential PET-MAD and D3 (145 atoms): 319 s on 16 vCPUs (AMD EPYC).", "r²SCAN+rVV10 potentials and edges of a bulk crystal in our DFT code (14 atoms): 6 s on 16 vCPUs (AMD EPYC).", "HSE06 band edges of a bulk crystal in our DFT code (14 atoms): 7 s on 16 vCPUs (AMD EPYC).", "r²SCAN+rVV10 potentials and edges of a bulk crystal in our DFT code (5 atoms): 5 s on 16 vCPUs (Intel Xeon).", "HSE06 band edges of a bulk crystal in our DFT code (5 atoms): 19 s on 16 vCPUs (AMD EPYC).", "r²SCAN+rVV10 relaxation of a slab in our DFT code, 2 runs (75 to 145 atoms): 1,172 to 3,264 s each on 16 vCPUs (Intel Xeon).", "r²SCAN+rVV10 single point of a slab in our DFT code, 2 runs (75 to 145 atoms): 406 to 982 s each on 16 vCPUs (Intel Xeon).", "r²SCAN+rVV10 relaxation of a slab in our DFT code (70 atoms): 103 s on 16 vCPUs (Intel Xeon).", "r²SCAN+rVV10 single point of a slab in our DFT code (70 atoms): 41 s on 16 vCPUs (Intel Xeon)."]}